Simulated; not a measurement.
{"property": "binding of a point defect to a dislocation", "host": "Au", "host_structure": "fcc", "dislocation": "1/2⟨110⟩ 60° dislocation", "burgers_vector": "1/2⟨110⟩, 2.89 Å long", "line": "⟨110⟩", "glide_plane": "{111}", "defect": "Sn in place of Au", "series": ["Substitutes for Au, and its vacancy, at the 1/2⟨110⟩ 60° dislocation in Au, by defect", "Sn in place of Au at the dislocations of Au, by dislocation", "Substitutional Sn at the 1/2⟨110⟩ 60° dislocation in fcc elements, by host"], "definition": "The defect's energy in the perfect crystal less that at its best place found at the core, each over the same cell without it, so that a positive value means attraction. The defect is defined by the atoms added and removed, and may take any shape.", "cell": "A periodic cell of 630 atoms, 8.7 Å long along the line, has two straight dislocations of opposite sign. Each lies 22 Å from the nearest other, and the cell was strained to cancel its mean normal stresses across the line, which leaves shear stresses of up to 0.6 GPa. Like dislocations repeat every 44 Å on a glide plane, which makes a split or spread core narrower than a lone one. One dislocation takes the defect.", "method": "Plane-wave PAW DFT in our DFT code, at 0 K, with no vibrations or spin–orbit coupling. Every run has a cutoff of 330 eV (the middle of its fade, and below the program's default for many elements), with our DFT code's larger frozen core for Au, and Gaussian smearing of 0.25 eV. PBEsol relaxed the structures, at its own lattice. The values in r²SCAN and RPBE are single points on those, scaled to each one's own volume. Each supercell's energy follows our DFT code's search for lower electronic states, magnetic ones included. The reference is a perfect supercell of 243 atoms with the same length along the line. Forces are under 0.02 eV/Å, with the atoms over 12 Å across the line from the defect held, on a 1×1×2 k-mesh that is shifted by a quarter step. Half-shifted meshes of 2×2×7 and 3×3×7 in the two cells, run from the same moments with no new search, change PBEsol's binding by -0.09 eV, which is added to each method's value. They also decide between places within 0.08 eV.", "search": "At the core the learned potential PET-MAD made 41 relaxations, from unlike sites and from random leaps. DFT relaxed 6 structures: the lowest of those and some sites picked for their strain or bonding. The perfect crystal was searched likewise, with 1 in DFT.", "known_errors": "This kind of calculation narrowly missed its check against measurements. r²SCAN gave 9 of 13 bindings within a factor of 1.5 (median error 18%), while H in Al, N in Fe, O in Ta and Ag in Al were 36 to 70% too weak. Differences between like cases had 13 of 16 signs right, but a median error of 53%, where 50% was allowed. That covers only the hosts Al, Fe, Ni, Cu, Ag, Ta and W. In a test with embedded-atom potentials, this cell bound a vacancy 15% more strongly in Al and 26% more strongly in Cu than a cell over twice as wide. In 5 DFT repeats, a line at least half as long again changed the binding by 0.015 eV (3%) on average. In 11 random cases, a search twice as wide and from another seed changed none by over 0.03 eV (3%). On nine bindings in Al, Cu, Mo and W, eight of them in smaller cells, r²SCAN in VASP differed by 0.012 eV (2%) on average, and by at most 0.035 eV (9%). On 27 in Al, Nb and Ta it differed by 0.029 eV (4%) on average, and most for Fe, whose moments differed too: by 0.12 eV (14%) in Ta, and by 0.23 eV in Nb, where our DFT code found no binding. In 58 tests of r²SCAN, PBEsol and RPBE on small cells, these settings gave forces within 0.5% of those at 600 eV with the default cores.", "doubts": ["Some of these results are doubtful; see the notes after them."], "binding_energy_eV": {"PBEsol": 0.29, "r²SCAN": 0.21, "RPBE": 0.17}, "agreement": "All find attraction. They span 0.12 eV, or 54% of their mean size.", "by_place": {"about": "PBEsol's binding at each unlike place that it relaxed, on the relaxations' mesh, plus the finer meshes' change of the best place's binding. So the other rows can be 0.1 eV off.", "columns": ["x from the core's middle (Å)", "y", "the clean site's volume (% over the crystal's)", "nearest atoms", "binding (eV)"], "rows": [[4.7, 2.2, 4.1, "12 Au at 2.82–3.42 Å", 0.29], [2.1, 2.2, 3.0, "12 Au at 2.83–3.27 Å", 0.24], [-3.2, 2.1, 4.7, "12 Au at 2.84–3.22 Å", 0.24], [-3.5, -0.3, -1.3, "11 Au at 2.78–3.02 Å", 0.02], [-5.8, -0.2, -1.2, "11 Au at 2.78–3.03 Å", 0.0], [-15.5, 0.1, -0.1, "12 Au at 2.86–2.98 Å", -0.02, "between the dislocations"]]}, "structures_in_PBEsol": {"about": "Of the main states. Atoms are given in Å from the guest, with z along the line, and at the core y normal to {111}. The crystal's nearest neighbours are 2.89 Å apart. A Löwdin charge depends on its basis, and suits only a comparison of the two places.", "clean_core": {"atoms_unlike_the_crystal's_by_common_neighbour_analysis_in_2.89_ang_of_line": {"hcp": 7, "other": 5}}, "at_the_core": {"ang_from_the_core's_middle": 5.2, "side": "away from the extra half-plane (stretched)", "clean_site's_Voronoi_volume_percent_over_the_crystal's": 4.1, "nearest_atoms": "12 Au at 2.82–3.42 Å", "ang_off_its_site": 0.08, "host_atoms_that_moved_over_0.3_bonds": 0, "Lowdin_charge_e": -0.66, "moment_added_to_the_cell_muB": 0.0, "atoms": ["Sn 0.00 0.00 0.00", "Au -1.03 2.26 -1.34", "Au -0.96 -2.39 1.24", "Au 1.47 -2.43 -0.35", "Au 2.76 0.03 -0.86", "Au -0.05 0.00 2.89", "Au 1.70 2.29 0.50", "Au -0.07 0.00 -2.92", "Au -1.01 2.28 1.57", "Au -2.73 -0.05 1.40", "Au -0.96 -2.42 -1.67", "Au -2.72 -0.05 -1.51", "Au 2.74 0.03 2.05", "Au 1.66 2.27 -2.40", "Au 1.46 -2.42 2.55", "Au -3.36 -2.44 -0.13", "Au -3.62 2.24 0.03", "Au 1.45 -2.41 -3.23"]}, "in_the_perfect_crystal": {"nearest_atoms": "12 Au at 2.90–2.92 Å", "ang_off_its_site": 0.0, "host_atoms_that_moved_over_0.3_bonds": 0, "Lowdin_charge_e": -0.7, "moment_added_to_the_cell_muB": 0.0, "atoms": ["Sn 0.00 0.00 0.00", "Au 0.00 0.00 -2.90", "Au 0.00 0.00 2.90", "Au -0.84 2.38 1.45", "Au 0.84 -2.38 -1.45", "Au 1.68 2.38 0.00", "Au -1.68 -2.38 0.00", "Au 2.53 0.00 1.45", "Au -2.53 0.00 1.46", "Au 0.84 -2.38 1.46", "Au -2.53 0.00 -1.45", "Au 2.53 0.00 -1.46", "Au -0.84 2.39 -1.46", "Au 1.67 2.36 2.89", "Au -1.67 -2.36 -2.89", "Au -1.67 -2.36 2.89", "Au 1.67 2.36 -2.89", "Au -3.34 2.36 0.00", "Au 3.34 -2.36 0.00"]}}, "notes_on_the_results": {"doubts": ["The other methods borrow the main one's correction for the k-mesh. For this guest their difference from it changes between perfect supercells, so their bindings may be a tenth or more off."]}, "run_times": ["PBEsol relaxation of the host alone in the dipole's cell, with a search for lower electronic states, in our DFT code (630 atoms): 240 s on one H200.", "a search of a defect's sites and shapes, with the learned potential PET-MAD, 2 runs (243 to 630 atoms): 120 to 146 s each on 16 vCPUs (AMD EPYC).", "PBEsol relaxation of the defect in the dipole's cell, with a search for lower electronic states, in our DFT code, 6 runs (630 atoms): 150 to 178 s each on one H100.", "PBEsol single point of the host alone in the dipole's cell, on a finer mesh, in our DFT code (630 atoms): 78 s on one H200.", "PBEsol single point of the defect in the dipole's cell, on a finer mesh, in our DFT code, 3 runs (630 atoms): 157 s each on one H100.", "r²SCAN single point of the defect in the dipole's cell, with a search for lower electronic states, in our DFT code (630 atoms): 215 s on one H100.", "r²SCAN single point of the host alone in the dipole's cell, with a search for lower electronic states, in our DFT code (630 atoms): 214 s on one H100.", "RPBE single point of the defect in the dipole's cell, with a search for lower electronic states, in our DFT code (630 atoms): 134 s on one H100.", "RPBE single point of the host alone in the dipole's cell, with a search for lower electronic states, in our DFT code (630 atoms): 135 s on one H100.", "PBEsol relaxation of the host alone in the perfect supercell, with a search for lower electronic states, in our DFT code (243 atoms): 644 s on 16 vCPUs (AMD EPYC).", "PBEsol relaxation of the defect in the perfect supercell, with a search for lower electronic states, in our DFT code (243 atoms): 26 s on one H100.", "PBEsol single point of the host alone in the perfect supercell, on a finer mesh, in our DFT code (243 atoms): 26 s on one H100.", "PBEsol single point of the defect in the perfect supercell, on a finer mesh, in our DFT code (243 atoms): 26 s on one H100.", "r²SCAN single point of the defect in the perfect supercell, with a search for lower electronic states, in our DFT code (243 atoms): 33 s on one H100.", "r²SCAN single point of the host alone in the perfect supercell, with a search for lower electronic states, in our DFT code (243 atoms): 846 s on 16 vCPUs (AMD EPYC).", "RPBE single point of the defect in the perfect supercell, with a search for lower electronic states, in our DFT code (243 atoms): 21 s on one H100.", "RPBE single point of the host alone in the perfect supercell, with a search for lower electronic states, in our DFT code (243 atoms): 603 s on 16 vCPUs (AMD EPYC)."]}